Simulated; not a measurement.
{"formula": "Rb2TiSb2", "space_group": "Ibam", "property": "effective masses", "method": {"name": "r²SCAN+rVV10 without spin–orbit coupling or phonons, as the bare bands' conductivity masses, averaged over each edge's carriers at 300 K", "program": "The DFT code and BoltzTraP2 26.3.1"}, "notes": ["A carrier's mass is the harmonic mean over directions.", "The distance to the next band is the least at one k-point, among the states within 0.1 eV of the edge.", "Coordinates of k are in the reciprocal axes of the conventional cell."], "caution": "Some of these results are doubtful; see the notes after them.", "structure": {"cell": {"a": 7.751, "b": 14.779, "c": 6.977}, "sites": [["Rb", "8j", 0.1589, 0.3507, 0], ["Ti", "4a", 0, 0, 0.25], ["Sb", "8j", 0.1802, 0.1004, 0]], "relaxed_in": "r²SCAN+rVV10", "starting_structure": "a guess, made by putting other elements into another crystal's structure, and relaxing or resizing it with learned potentials"}, "values": {"electron_mass_mₑ": 3.0, "electron_masses_by_direction_mₑ": {"along c": 1.5, "along a": 4.6, "along b": 10}, "electron_density_of_states_mass_mₑ": 4.1, "effective_density_of_conduction_states_at_300_K_per_cm3": 2.1e+20, "conduction_bottom_at": "near k = (0, 1, 0.07)", "distance_to_the_next_conduction_band_eV": 0.0, "hole_mass_mₑ": 0.42, "hole_masses_by_direction_mₑ": {"along c": 0.15, "along b": 2.1, "along a": 9.2}, "hole_density_of_states_mass_mₑ": 1.2, "effective_density_of_valence_states_at_300_K_per_cm3": 3.4e+19, "valence_top_at": "zone-boundary point k = (0, 1, 0)", "distance_to_the_next_valence_band_eV": 0.84}, "ground_state": {"method": "r²SCAN+rVV10", "program": "dft", "energy_above_hull_meV_per_atom": 3, "magnetic_order": "none"}, "notes_on_the_results": {"notes": ["The gap of these bands, 0.36 eV, is well under HSE06's with spin–orbit coupling, 0.66, so a light band's mass is probably too light.", "The remaining notes are on the crystal's structure and ground state.", "In r²SCAN+rVV10, a gap as narrow as this crystal's is often half the real one, or less."], "on_the_method": {"known_error": "We have no test on bands as narrow as its electrons', whose masses depend strongly on the functional, and whose real carriers often hop as small polarons."}}, "run_times": {"this_property": ["r²SCAN+rVV10 single point with band energies, 6 runs (10 atoms, 72 k-points): from 10 s (bands at 30 k-points) to 28 s (bands at 320 k-points) on 16 vCPUs, summing to 1.8 min.", "r²SCAN+rVV10 single point with band energies (10 atoms, 72 k-points, bands at 1 k-point): 17 s on 4 vCPUs (Intel Xeon).", "BoltzTraP2, band interpolation and Boltzmann transport (10 atoms, 4 bands, 645 irreducible k-points): 11 s on 4 vCPUs (Intel Xeon).", "Together these used 30 vCPU-minutes."]}}